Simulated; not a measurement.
{"series": "On oxides, TiCl₄ converts the oxide: a metal atom leaves with Cl ligands, and the rest of the reagent stays", "what_changes": "the surface", "about": "These values are gathered from the members' own records, and the series may have further members that aren't given here. A pair of members is compared in the methods that have both. The methods disagree on it if two put it in opposite orders, each by more than any stated margin, and it's otherwise too close to tell if one is within that margin. Signs are counted likewise. A percentage is null where the mean size is within the margin. Agreement between methods doesn't show that they're right.", "quantities": [{"quantity": "the energy of the conversion, in eV", "methods_and_checks": ["A model of a step in thermal atomic layer etching. Materials and reagents are varied systematically, so this pair needn't be a known or workable etch. Each value is the energy of its equation's right side less the left, so a large positive one is a very unfavourable step. What isn't in square brackets is a gas. Each gas is the one written molecule, though some would condense or form dimers, as those of Al and Ga do strongly. A conversion counts from the free reagent and the bare surface, so it includes the binding of all that stays. The merely adsorbed reagent may lie far lower, so a negative value doesn't show that the oxide is etched. Plane-wave PAW DFT, with no zero-point terms. Learned potentials proposed the structures, r²SCAN+rVV10 converged them, and any other method is a single point on those. RPBE has no dispersion term, so can put a state that dispersion binds, as it does a large adsorbed molecule, far too high. This sort of step hasn't been checked against measurements on surfaces. With two or more ligands on the atom, one search alone can miss a far lower form. "], "members": [{"member": "bare CaO(100)", "note": "[surface] + TiCl₄ → [converted surface, 2 Cl] + CaCl₂.", "r²SCAN+rVV10": -2.17, "HSE06-D3(BJ)": -2.48, "rev-vdW-DF2": -1.81, "RPBE": -1.98, "ωB97M-V": -2.45}, {"member": "bare CoO(100)", "note": "[surface] + TiCl₄ → [converted surface, 2 Cl] + CoCl₂. HSE06-D3(BJ) and rev-vdW-DF2 are less sure here. Its own record lists a doubt.", "r²SCAN+rVV10": -1.12, "HSE06-D3(BJ)": -1.35, "rev-vdW-DF2": -1.22, "RPBE": -0.73}, {"member": "bare Cr₂O₃(01-12)", "note": "[surface] + TiCl₄ → [converted surface, 1 Cl] + CrCl₃.", "r²SCAN+rVV10": 0.04, "HSE06-D3(BJ)": -0.32, "rev-vdW-DF2": -0.03, "RPBE": 0.04, "ωB97M-V": -0.17}, {"member": "bare CuO(111)", "note": "[surface] + TiCl₄ → [converted surface, 2 Cl] + CuCl₂. In r²SCAN+rVV10 another spin of the surface lies within 0.3 eV, which the other methods didn't calculate and may prefer. RPBE and rev-vdW-DF2 are less sure here. Its own record lists a doubt.", "r²SCAN+rVV10": -1.12, "HSE06-D3(BJ)": -1.6, "rev-vdW-DF2": -0.56, "RPBE": -0.21}, {"member": "bare Cu₂O(111)", "note": "[surface] + TiCl₄ → [converted surface, 3 Cl] + CuCl. By a learned potential, the surface with 1 Ti in place of its Cu atom, and 3 Cl adsorbed is metastable by about 0.8 eV. Its own record lists a doubt.", "r²SCAN+rVV10": -1.16, "HSE06-D3(BJ)": -2.12, "rev-vdW-DF2": -1.14, "RPBE": -0.54}, {"member": "bare MgO(100)", "note": "[surface] + TiCl₄ → [converted surface, 2 Cl] + MgCl₂.", "r²SCAN+rVV10": -0.56, "HSE06-D3(BJ)": -0.88, "rev-vdW-DF2": -0.4, "RPBE": -0.08, "ωB97M-V": -0.77}, {"member": "bare NiO(100)", "note": "[surface] + TiCl₄ → [converted surface, 2 Cl] + NiCl₂. HSE06-D3(BJ) is less sure here.", "r²SCAN+rVV10": -0.79, "HSE06-D3(BJ)": -1.16, "rev-vdW-DF2": -0.97, "RPBE": -0.58, "ωB97M-V": -0.97}, {"member": "bare amorphous Al₂O₃", "note": "[surface] + TiCl₄ → [converted surface, 1 Cl] + AlCl₃. Its own record lists a doubt.", "r²SCAN+rVV10": -0.56, "HSE06-D3(BJ)": -0.69, "rev-vdW-DF2": -0.55, "RPBE": -0.5, "ωB97M-V": -0.77}, {"member": "bare amorphous HfO₂", "note": "[surface] + TiCl₄ → [converted surface] + HfCl₄. Its own record lists a doubt.", "r²SCAN+rVV10": 0.42, "HSE06-D3(BJ)": 0.32, "rev-vdW-DF2": 0.36, "RPBE": 0.07, "ωB97M-V": 0.41}, {"member": "bare bixbyite In₂O₃(111)", "note": "[surface] + TiCl₄ → [converted surface, 1 Cl] + InCl₃.", "r²SCAN+rVV10": -1.81, "HSE06-D3(BJ)": -2.07, "rev-vdW-DF2": -1.74, "RPBE": -1.64, "ωB97M-V": -2.12}, {"member": "bare bixbyite Sc₂O₃(111)", "note": "[surface] + TiCl₄ → [converted surface, 1 Cl] + ScCl₃.", "r²SCAN+rVV10": -0.91, "HSE06-D3(BJ)": -1.02, "rev-vdW-DF2": -0.7, "RPBE": -0.62, "ωB97M-V": -1.12}, {"member": "bare bixbyite Y₂O₃(111)", "note": "[surface] + TiCl₄ → [converted surface, 1 Cl] + YCl₃.", "r²SCAN+rVV10": -1.62, "HSE06-D3(BJ)": -1.69, "rev-vdW-DF2": -1.34, "RPBE": -1.4, "ωB97M-V": -1.88}, {"member": "bare hexagonal La₂O₃(0001)", "note": "[surface] + TiCl₄ → [converted surface, 1 Cl] + LaCl₃.", "r²SCAN+rVV10": -0.64, "HSE06-D3(BJ)": -0.75, "rev-vdW-DF2": -0.38, "RPBE": -0.65, "ωB97M-V": -0.73}, {"member": "bare monoclinic HfO₂(-111)", "note": "[surface] + TiCl₄ → [converted surface] + HfCl₄.", "r²SCAN+rVV10": 0.73, "HSE06-D3(BJ)": 0.65, "rev-vdW-DF2": 0.67, "RPBE": 0.41, "ωB97M-V": 0.7}, {"member": "bare monoclinic ZrO₂(-111)", "note": "[surface] + TiCl₄ → [converted surface] + ZrCl₄.", "r²SCAN+rVV10": 0.7, "HSE06-D3(BJ)": 0.69, "rev-vdW-DF2": 0.68, "RPBE": 0.39, "ωB97M-V": 0.74}, {"member": "bare rutile GeO₂(110)", "note": "[surface] + TiCl₄ → [converted surface] + GeCl₄. Its own record lists a doubt.", "r²SCAN+rVV10": -0.57, "HSE06-D3(BJ)": -0.84, "rev-vdW-DF2": -0.51, "RPBE": -0.5, "ωB97M-V": -0.75}, {"member": "bare rutile SnO₂(110)", "note": "[surface] + TiCl₄ → [converted surface] + SnCl₄. Its own record lists a doubt.", "r²SCAN+rVV10": -0.59, "HSE06-D3(BJ)": -0.8, "rev-vdW-DF2": -0.74, "RPBE": -0.93, "ωB97M-V": -0.8}, {"member": "bare wurtzite ZnO(10-10)", "note": "[surface] + TiCl₄ → [converted surface, 2 Cl] + ZnCl₂.", "r²SCAN+rVV10": -2.59, "HSE06-D3(BJ)": -2.88, "rev-vdW-DF2": -2.44, "RPBE": -2.15, "ωB97M-V": -2.93}, {"member": "bare α-Al₂O₃(0001)", "note": "[surface] + TiCl₄ → [converted surface, 1 Cl] + AlCl₃.", "r²SCAN+rVV10": -0.71, "HSE06-D3(BJ)": -0.9, "rev-vdW-DF2": -0.68, "RPBE": -0.77, "ωB97M-V": -0.87}, {"member": "bare α-Fe₂O₃(01-12)", "note": "[surface] + TiCl₄ → [converted surface, 1 Cl] + FeCl₃. HSE06-D3(BJ) is less sure here.", "r²SCAN+rVV10": -0.81, "HSE06-D3(BJ)": -1.23, "rev-vdW-DF2": -0.49, "RPBE": -0.44, "ωB97M-V": -1.12}, {"member": "bare β-Ga₂O₃(010)", "note": "[surface] + TiCl₄ → [converted surface, 1 Cl] + GaCl₃. The whole face can rebuild to a lower form.", "r²SCAN+rVV10": -2.03, "HSE06-D3(BJ)": -2.27, "rev-vdW-DF2": -1.93, "RPBE": -1.8, "ωB97M-V": -2.28}], "agreement": {"margin": 0.03, "all methods but RPBE": {"on_each_member's_sign": {"agree": 20, "disagree": 1}, "on_each_pair's_order": {"agree": 178, "disagree": 26, "too_close_to_tell": 6}}, "all methods": {"on_each_member's_sign": {"agree": 20, "disagree": 1}, "on_each_pair's_order": {"agree": 162, "disagree": 43, "too_close_to_tell": 5}}, "HSE06-D3(BJ) against r²SCAN+rVV10": {"on_each_member's_sign": {"agree": 20, "disagree": 1}, "on_each_pair's_order": {"agree": 193, "disagree": 7, "too_close_to_tell": 10}, "mean_difference": -0.263, "mean_absolute_difference_as_percent_of_the_mean_size": 25.5, "mean_absolute_difference_in_changes_between_members_as_percent_of_their_mean_size": 20.4}, "rev-vdW-DF2 against r²SCAN+rVV10": {"on_each_member's_sign": {"agree": 20, "disagree": 0, "too_close_to_tell": 1}, "on_each_pair's_order": {"agree": 182, "disagree": 15, "too_close_to_tell": 13}, "mean_difference": 0.0929, "mean_absolute_difference_as_percent_of_the_mean_size": 14.9, "mean_absolute_difference_in_changes_between_members_as_percent_of_their_mean_size": 21.3}, "ωB97M-V against r²SCAN+rVV10": {"on_each_member's_sign": {"agree": 17, "disagree": 1}, "on_each_pair's_order": {"agree": 140, "disagree": 3, "too_close_to_tell": 10}, "mean_difference": -0.189, "mean_absolute_difference_as_percent_of_the_mean_size": 19.1, "mean_absolute_difference_in_changes_between_members_as_percent_of_their_mean_size": 11.0}, "RPBE against r²SCAN+rVV10": {"on_each_member's_sign": {"agree": 21, "disagree": 0}, "on_each_pair's_order": {"agree": 171, "disagree": 28, "too_close_to_tell": 11}, "mean_difference": 0.155, "mean_absolute_difference_as_percent_of_the_mean_size": 27.9, "mean_absolute_difference_in_changes_between_members_as_percent_of_their_mean_size": 37.5}}}]}